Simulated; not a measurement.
{"formula": "MnSbTe", "space_group": "P2_1/c", "property": "magnetic ordering temperature, exchange couplings and magnons", "method": {"name": "r²SCAN linear response, with a classical Monte Carlo", "program": "The DFT code and UppASD 6.0.2"}, "notes": ["These values belong to the calculated collinear order, which may well not be the real one, and another order would have others.", "The spins are turned slightly, with all the electrons free to relax, and the energy is mapped on E = −Σ J e·e over pairs of unit vectors, so a positive J favours parallel spins.", "The model leaves out anisotropy, which can hold a collinear order against a small gain.", "The Curie–Weiss temperature is much rougher than an ordering temperature, and can have the wrong sign where couplings compete.", "A coupling's neighbours are the number of such pairs that an atom of its first site has, on average.", "The values leave out spin–orbit coupling.", "The remaining notes are on the crystal's structure and ground state.", "r²SCAN+rVV10 can give a metal moments that are too large, or that the real one lacks, and can choose the wrong order.", "r²SCAN's large moments on Mn made several metals' volumes over 5% too large in our tests."], "caution": "Some of these results are doubtful; see the notes after them.", "structure": {"cell": {"a": 6.966, "b": 6.876, "c": 6.943, "beta": 106.64}, "sites": [["Mn", "4e", 0.2452, 0.0004, 0.2461], ["Sb", "4e", 0.359, 0.6323, 0.1435], ["Te", "4e", 0.1557, 0.12, 0.8427]], "relaxed_in": "r²SCAN+rVV10", "starting_structure": "a guess, made by putting other elements into another crystal's structure, and relaxing or resizing it with learned potentials"}, "values": {"curie_temperature_K": null, "mean_field_temperature_K": null, "curie_weiss_temperature_K": 344, "model_keeps_the_order": false, "magnon_bandwidth_meV": null, "mean_spins_with_what_they_induce_μB": {"Mn": 3.99}, "chief_couplings": [{"pair": "Mn–Mn", "distance_Å": 4.08, "neighbours": 1, "J_meV": 10.2}, {"pair": "Mn–Mn", "distance_Å": 4.23, "neighbours": 1, "J_meV": 24.1}, {"pair": "Mn–Mn", "distance_Å": 4.86, "neighbours": 2, "J_meV": -2.4}, {"pair": "Mn–Mn", "distance_Å": 4.89, "neighbours": 2, "J_meV": 18.0}, {"pair": "Mn–Mn", "distance_Å": 4.89, "neighbours": 2, "J_meV": -2.9}, {"pair": "Mn–Mn", "distance_Å": 4.93, "neighbours": 2, "J_meV": 15.9}, {"pair": "Mn–Mn", "distance_Å": 8.07, "neighbours": 1, "J_meV": 8.3}, {"pair": "Mn–Mn", "distance_Å": 8.07, "neighbours": 1, "J_meV": 4.3}, {"pair": "Mn–Mn", "distance_Å": 8.85, "neighbours": 1, "J_meV": 4.3}, {"pair": "Mn–Mn", "distance_Å": 8.85, "neighbours": 1, "J_meV": 1.3}, {"pair": "Mn–Mn", "distance_Å": 8.85, "neighbours": 2, "J_meV": -0.8}]}, "ground_state": {"method": "r²SCAN+rVV10", "program": "dft", "energy_above_hull_meV_per_atom": 122, "magnetic_order": "ferromagnetic"}, "notes_on_the_results": {"notes": ["In this calculation it is a metal. The moment on Sb (0.14 μB) counts as induced, and not as a spin. Induced moments are by Hirshfeld's partitioning.", "All of one atom's couplings add up to: Mn +88.9 meV. The model fades them out between 12 and 24 Å, and each sum is of the faded ones, though the chief couplings are given whole.", "Cooled in UppASD, the model ends in a spiral with a period of about 21 Å, 10 meV per spin below this order. That gain is 19.0% of the cooled state's energy. In that state the Mn–Mn pairs at 4.89 Å that are parallel in this order have a mean cosine of +0.71, and the Mn–Mn pairs at 9.28 Å that are parallel in this order have a mean cosine of −0.78.", "In a classical Monte Carlo (UppASD) the cooled state orders at 283 K, against 421 K in mean field. Since that state isn't the collinear order that was calculated, neither of its temperatures is given as a value. Couplings from small turns may not hold so far from the calculated order, so they suggest only that turning some spins would lower it.", "The response is on a k-mesh of 300 points, with a smearing of 0.1 eV.", "A metal's distant couplings converge slowly. In our test on 142 metals of up to 16 atoms, by the force theorem, a k-mesh 1.5 times as fine, with the couplings faded out by 36 Å, changed the mean-field temperature by a median 1%. It changed those stiffnesses and magnon speeds that we would give as values by a median 3%, and one in ten by over 14%, and it reversed the order's stability against small turns in 9 of the metals."]}, "run_times": {"this_property": ["r²SCAN single point (12 atoms, 48 k-points, spin-polarised, light settings): 35 s on 4 vCPUs (Intel Xeon).", "r²SCAN single point with exchange couplings (12 atoms, 300 k-points, spin-polarised): 14 min on 16 vCPUs (Intel Xeon).", "UppASD, classical Heisenberg Monte Carlo temperature scan with the model's ground state (4 spins and 1,448 couplings per cell, supercells of some thousands of spins): 8.4 min on 2 vCPUs (AMD EPYC).", "Together these used 3.9 vCPU-hours."]}}